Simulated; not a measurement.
{"subject": "Diffusion of As along the Σ5 (210)[001] symmetric tilt boundary of Cu (fcc)", "series": ["Solutes and the host's own atoms diffusing along the Σ5 (210)[001] symmetric tilt boundary of Cu (fcc), in which the moving element changes", "Diffusion of As along grain boundaries of Cu (fcc), in which the boundary changes", "Diffusion of As along the Σ5 (210)[001] symmetric tilt boundary of metals, in which the host changes"], "method": "Plane-wave PAW r²SCAN, at a cutoff of 450 eV, with no spin–orbit coupling, zero-point energy, tunnelling or entropy. The periodic cell has 180 sites and one defect, 8.8 Å from its images. Its size is fixed, as are the atoms at its second boundary, 12.3 Å away. The perfect crystal's cell has 108 sites, and meshes that are about as dense. A learned potential proposed the defect's forms and the hops between them, some of several atoms at once, within about 4.5 Å of the boundary. An optimiser of ours then relaxed on r²SCAN's forces the forms that might be lowest, and the forms and saddles of the lowest routes, aiming at 0.03 eV/Å, on 4 k-points and with a Gaussian smearing of 0.25 eV. Those runs had no spin. Each relaxed hop was traced from end to end, in steps that move no atom by more than about 1 Å, so a short one may have no points but its ends and its top. No frequencies were calculated. Each energy is a single point on 27 k-points, with a search for lower electronic states, extrapolated from a smearing of 0.15 eV. There the program solves a few k-points and interpolates to the rest, and the search's trials take a coarser mesh. The other methods are such single points on r²SCAN's deciding structures, on 27 k-points, scaled to their own volume of Cu: PBEsol (360 eV, lengths × 0.9964) and RPBE (360 eV, lengths × 1.0269). Lengths, charges and moments are r²SCAN's. A route is a chain of hops that carries As on without end, at least partly along the named direction, and its migration barrier is its highest point over that defect's lowest form. A guest and its vacancy or extra atom travel together, within about half the cell's width, so routes on which they part are left out. Each activation energy counts from the lowest state in its own cell, so where the boundary binds the mover it can have a higher one than the crystal and still carry more. An activation energy adds the cost of forming that defect from the lowest state of As in the same cell, with the host's atoms taken from or given to the perfect crystal.", "known_errors": "In random cases without a gap, a second search, twice as hard and on another potential, changed the easiest direction's value by 0.03 eV on average (2% of the mean value), and by over 0.1 eV in 4 of 32, and the other direction's by 0.02 eV on average (1% of the mean value), and by over 0.1 eV in 3 of 32. In tests, mostly of metals' grain boundaries, a new search in a cell of about twice the area changed the easiest direction's value by 0.15 eV on average (8% of the mean value), and by over 0.1 eV in 7 of 12, and the other direction's by 0.13 eV on average (6% of the mean value), and by over 0.1 eV in 3 of 11. One ordered boundary or interface at 0 K isn't a real one, which is more disordered and has many routes.", "lab_check": "This sort missed its lab check, of activation energies in metals. Differences between guests in one metal were off by 0.41 eV, or 148% of their measured size. Differences between metals' self-diffusion were off by 0.50 eV, or 54% of their measured size. Most guests' measurements are of the triple product, which includes segregation, and were compared with the route's top over the guest in the perfect crystal. The median of three of our higher-energy boundaries stood for a polycrystal. Each was taken in its easiest direction, though a real polycrystal needs the harder ones too.", "clean_boundary": {"method": "r²SCAN", "crystal": "fcc", "sigma": 5, "disorientation_deg": 36.87, "energy_J_m2": 0.999, "excess_volume_A": 0.35, "work_of_separation_J_m2": 2.86, "roomiest_hole_radius_A": 2.02, "roomiest_hole_radius_in_the_bulk_A": 1.79, "repeat_in_coincidence_cells": 1, "found_by": "A search of 1,082 trials on interatomic potentials, ranked by the learned PET-MAD, varied the grains' slide, the boundary's number of atoms and its repeat, at the crystal's composition. r²SCAN relaxed the lowest candidates, and this is the lowest of those that ended soundly, or the simplest that ties with it."}, "doubts": ["Some of these results are doubtful; see the notes after them."], "in_the_perfect_crystal": [{"defect": "As on a site", "searched": {"PET-MAD": {"starts": 5, "forms": 1}, "r²SCAN": {"forms": 1}}, "forms": [{"form": "A", "As": {"neighbours_A": {"Cu": [2.56, 2.57, 2.57, 2.57, 2.57, 2.57, 2.57, 2.57, 2.57, 2.57, 2.57, 2.57]}, "next_atom_beyond_those_A": 3.6, "Voronoi_volume_A3": 12.0, "from_the_nearest_Cu_site_A": 0.0, "Bader_charge_e": -0.37}, "over_the_lowest_form_eV": {"r²SCAN": 0.0}}], "lowest_form_over_the_lowest_state_of_As_here_eV": {"r²SCAN": 0.0, "PBEsol": 0.0, "RPBE": 0.0}}, {"defect": "As in place of Cu, with one Cu vacancy", "searched": {"PET-MAD": {"starts": 20, "forms": 5, "paths": 10}, "r²SCAN": {"forms": 1, "paths": 2, "further_tops_looked_at": 1}}, "forms": [{"form": "A", "As": {"neighbours_A": {"Cu": [2.51, 2.51, 2.51, 2.51, 2.56, 2.56, 2.6, 2.6, 2.6, 2.6, 2.61]}, "next_atom_beyond_those_A": 3.53, "Voronoi_volume_A3": 12.9, "from_the_nearest_Cu_site_A": 0.09, "Bader_charge_e": -0.37}, "emptiest_Cu_site_before_it_was_emptied": {"neighbours_A": {"Cu": [2.53, 2.53, 2.53, 2.53, 2.53, 2.53, 2.53, 2.53, 2.53, 2.53, 2.53, 2.53]}, "next_atom_beyond_those_A": 3.58, "Voronoi_volume_A3": 11.4}, "nearest_atom_to_that_site_now_A": 2.44, "As_to_that_A": 2.44, "over_the_lowest_form_eV": {"r²SCAN": 0.0}}], "lowest_form_over_the_lowest_state_of_As_here_eV": {"r²SCAN": 0.84, "PBEsol": 0.96, "RPBE": 0.75}, "main_hops": [{"hop": 1, "between_forms": ["A", "A"], "atoms_that_move_A": [["As", 2.36]], "As_at_the_top": {"neighbours_A": {"Cu": [2.33, 2.33, 2.34, 2.34, 2.77, 2.77, 2.77, 2.78]}, "next_atom_beyond_those_A": 3.34, "Voronoi_volume_A3": 14.7, "Bader_charge_e": -0.25}, "top_over_its_two_ends_eV": {"r²SCAN": [0.58, 0.58]}, "top_over_the_lowest_form_eV": {"r²SCAN": 0.58}}, {"hop": 2, "between_forms": ["A", "A"], "atoms_that_move_A": [["Cu", 2.52]], "Cu_at_the_top": {"neighbours_A": {"Cu": [2.32, 2.35, 2.36, 2.69, 2.7, 2.79, 2.79], "As": [2.33]}, "next_atom_beyond_those_A": 3.29, "Voronoi_volume_A3": 14.6, "Bader_charge_e": 0.12}, "top_over_its_two_ends_eV": {"r²SCAN": [0.8, 0.8]}, "top_over_the_lowest_form_eV": {"r²SCAN": 0.8}}], "lowest_route_in_any_direction": {"hops_in_a_repeat": 4, "repeat_A": 2.53, "highest_hop": 2, "migration_barrier_eV": {"r²SCAN": 0.8, "PBEsol": 0.82, "RPBE": 0.68}}}, {"defect": "As as an interstitial, or on a site beside an interstitial Cu atom", "not_calculated": "The learned potential put this defect's forms, and any routes that it found, over 1 eV above another's."}], "at_the_boundary": [{"defect": "As on a site", "searched": {"PET-MAD": {"starts": 22, "forms": 6}, "r²SCAN": {"forms": 1}}, "forms": [{"form": "A", "As": {"height_A": 1.14, "neighbours_A": {"Cu": [2.28, 2.44, 2.45, 2.46, 2.48, 2.49, 2.49, 2.7, 2.7, 2.81]}, "next_atom_beyond_those_A": 3.46, "Voronoi_volume_A3": 12.4, "from_the_nearest_Cu_site_A": 0.06, "Bader_charge_e": -0.4}, "over_the_lowest_form_eV": {"r²SCAN": 0.0}}], "lowest_form_over_the_lowest_state_of_As_here_eV": {"r²SCAN": 0.0, "PBEsol": 0.0, "RPBE": 0.0}}, {"defect": "As in place of Cu, with one Cu vacancy", "searched": {"PET-MAD": {"starts": 219, "forms": 200, "paths": 320}, "r²SCAN": {"forms": 22, "paths": 13, "further_tops_looked_at": 18}}, "forms": [{"form": "A", "As": {"height_A": 1.15, "neighbours_A": {"Cu": [2.27, 2.41, 2.43, 2.46, 2.48, 2.49, 2.5, 2.6, 2.68, 2.87]}, "next_atom_beyond_those_A": 3.42, "Voronoi_volume_A3": 12.1, "from_the_nearest_Cu_site_A": 0.1, "Bader_charge_e": -0.42}, "emptiest_Cu_site_before_it_was_emptied": {"height_A": 1.13, "neighbours_A": {"Cu": [2.27, 2.4, 2.44, 2.44, 2.45, 2.45, 2.47, 2.62, 2.62, 2.7]}, "next_atom_beyond_those_A": 3.44, "Voronoi_volume_A3": 11.8}, "nearest_atom_to_that_site_now_A": 1.72, "As_to_that_A": 3.54, "over_the_lowest_form_eV": {"r²SCAN": 0.0}}, {"form": "B", "As": {"height_A": 0.72, "neighbours_A": {"Cu": [2.53, 2.53, 2.58, 2.58, 2.59, 2.65, 2.65, 2.67, 2.68]}, "next_atom_beyond_those_A": 3.28, "Voronoi_volume_A3": 15.1, "from_the_nearest_Cu_site_A": 0.41, "Bader_charge_e": -0.36}, "emptiest_Cu_site_before_it_was_emptied": {"height_A": 1.13, "neighbours_A": {"Cu": [2.27, 2.4, 2.44, 2.44, 2.45, 2.45, 2.47, 2.62, 2.62, 2.7]}, "next_atom_beyond_those_A": 3.44, "Voronoi_volume_A3": 11.8}, "nearest_atom_to_that_site_now_A": 1.85, "As_to_that_A": 1.85, "over_the_lowest_form_eV": {"r²SCAN": 0.0}}, {"form": "C", "As": {"height_A": 1.13, "neighbours_A": {"Cu": [2.27, 2.42, 2.44, 2.46, 2.49, 2.49, 2.49, 2.66, 2.71, 2.78]}, "next_atom_beyond_those_A": 3.44, "Voronoi_volume_A3": 12.2, "from_the_nearest_Cu_site_A": 0.02, "Bader_charge_e": -0.4}, "emptiest_Cu_site_before_it_was_emptied": {"height_A": 1.13, "neighbours_A": {"Cu": [2.27, 2.4, 2.44, 2.44, 2.45, 2.45, 2.47, 2.62, 2.62, 2.7]}, "next_atom_beyond_those_A": 3.44, "Voronoi_volume_A3": 11.8}, "nearest_atom_to_that_site_now_A": 1.61, "As_to_that_A": 4.22, "over_the_lowest_form_eV": {"r²SCAN": 0.06}}, {"form": "D", "As": {"height_A": 1.14, "neighbours_A": {"Cu": [2.28, 2.41, 2.41, 2.45, 2.52, 2.52, 2.57, 2.58, 2.66, 2.82]}, "next_atom_beyond_those_A": 3.4, "Voronoi_volume_A3": 12.1, "from_the_nearest_Cu_site_A": 0.08, "Bader_charge_e": -0.4}, "emptiest_Cu_site_before_it_was_emptied": {"height_A": 1.13, "neighbours_A": {"Cu": [2.27, 2.4, 2.44, 2.44, 2.45, 2.45, 2.47, 2.62, 2.62, 2.7]}, "next_atom_beyond_those_A": 3.44, "Voronoi_volume_A3": 11.8}, "nearest_atom_to_that_site_now_A": 1.69, "As_to_that_A": 4.32, "over_the_lowest_form_eV": {"r²SCAN": 0.09}}, {"form": "E", "As": {"height_A": 1.41, "neighbours_A": {"Cu": [2.48, 2.48, 2.48, 2.48, 2.5, 2.5, 2.8, 2.91, 2.92, 2.97, 3.04, 3.09]}, "next_atom_beyond_those_A": 3.48, "Voronoi_volume_A3": 14.0, "from_the_nearest_Cu_site_A": 0.33, "Bader_charge_e": -0.32}, "emptiest_Cu_site_before_it_was_emptied": {"height_A": 1.13, "neighbours_A": {"Cu": [2.27, 2.4, 2.44, 2.44, 2.45, 2.45, 2.47, 2.62, 2.62, 2.7]}, "next_atom_beyond_those_A": 3.44, "Voronoi_volume_A3": 11.8}, "nearest_atom_to_that_site_now_A": 1.79, "As_to_that_A": 2.23, "over_the_lowest_form_eV": {"r²SCAN": 0.2}}, {"form": "F", "As": {"height_A": 1.04, "neighbours_A": {"Cu": [2.43, 2.49, 2.51, 2.55, 2.63, 2.65, 2.74, 2.8, 2.89, 2.96]}, "next_atom_beyond_those_A": 3.21, "Voronoi_volume_A3": 14.5, "from_the_nearest_Cu_site_A": 0.89, "Bader_charge_e": -0.32}, "emptiest_Cu_site_before_it_was_emptied": {"height_A": 1.13, "neighbours_A": {"Cu": [2.27, 2.4, 2.44, 2.44, 2.45, 2.45, 2.47, 2.62, 2.62, 2.7]}, "next_atom_beyond_those_A": 3.44, "Voronoi_volume_A3": 11.8}, "nearest_atom_to_that_site_now_A": 1.77, "As_to_that_A": 1.77, "over_the_lowest_form_eV": {"r²SCAN": 0.24}}, {"form": "G", "As": {"height_A": 2.42, "neighbours_A": {"Cu": [2.46, 2.48, 2.49, 2.54, 2.55, 2.57, 2.58, 2.66, 2.67, 2.67, 2.7]}, "next_atom_beyond_those_A": 3.44, "Voronoi_volume_A3": 12.8, "from_the_nearest_Cu_site_A": 0.18, "Bader_charge_e": -0.38}, "emptiest_Cu_site_before_it_was_emptied": {"height_A": 1.13, "neighbours_A": {"Cu": [2.27, 2.4, 2.44, 2.44, 2.45, 2.45, 2.47, 2.62, 2.62, 2.7]}, "next_atom_beyond_those_A": 3.44, "Voronoi_volume_A3": 11.8}, "nearest_atom_to_that_site_now_A": 1.74, "As_to_that_A": 2.29, "over_the_lowest_form_eV": {"r²SCAN": 0.36}}, {"form": "H", "As": {"height_A": 1.26, "neighbours_A": {"Cu": [2.32, 2.37, 2.39, 2.39, 2.5, 2.55, 2.69, 2.9]}, "next_atom_beyond_those_A": 2.99, "Voronoi_volume_A3": 13.7, "from_the_nearest_Cu_site_A": 0.43, "Bader_charge_e": -0.37}, "emptiest_Cu_site_before_it_was_emptied": {"height_A": 2.56, "neighbours_A": {"Cu": [2.44, 2.44, 2.51, 2.52, 2.52, 2.53, 2.53, 2.54, 2.57, 2.57, 2.59, 2.65]}, "next_atom_beyond_those_A": 3.46, "Voronoi_volume_A3": 11.5}, "nearest_atom_to_that_site_now_A": 2.04, "As_to_that_A": 2.04, "over_the_lowest_form_eV": {"r²SCAN": 0.37}}, {"form": "I", "As": {"height_A": 2.42, "neighbours_A": {"Cu": [2.46, 2.48, 2.48, 2.55, 2.56, 2.58, 2.59, 2.63, 2.67, 2.67, 2.7]}, "next_atom_beyond_those_A": 3.43, "Voronoi_volume_A3": 12.8, "from_the_nearest_Cu_site_A": 0.18, "Bader_charge_e": -0.38}, "emptiest_Cu_site_before_it_was_emptied": {"height_A": 1.13, "neighbours_A": {"Cu": [2.27, 2.4, 2.44, 2.44, 2.45, 2.45, 2.47, 2.62, 2.62, 2.7]}, "next_atom_beyond_those_A": 3.44, "Voronoi_volume_A3": 11.8}, "nearest_atom_to_that_site_now_A": 1.76, "As_to_that_A": 2.28, "over_the_lowest_form_eV": {"r²SCAN": 0.37}}, {"form": "J", "As": {"height_A": 2.57, "neighbours_A": {"Cu": [2.45, 2.48, 2.48, 2.48, 2.51, 2.59, 2.59, 2.61, 2.62, 2.71]}, "next_atom_beyond_those_A": 3.23, "Voronoi_volume_A3": 13.0, "from_the_nearest_Cu_site_A": 0.17, "Bader_charge_e": -0.39}, "emptiest_Cu_site_before_it_was_emptied": {"height_A": 1.67, "neighbours_A": {"Cu": [2.45, 2.45, 2.47, 2.53, 2.53, 2.59, 2.6, 2.6, 2.6, 2.61, 2.61]}, "next_atom_beyond_those_A": 3.34, "Voronoi_volume_A3": 12.5}, "nearest_atom_to_that_site_now_A": 1.33, "As_to_that_A": 2.72, "host_atoms_well_off_their_sites": 5, "over_the_lowest_form_eV": {"r²SCAN": 0.54}}, {"form": "K", "As": {"height_A": 1.56, "neighbours_A": {"Cu": [2.51, 2.52, 2.54, 2.56, 2.57, 2.63, 2.65, 2.7, 2.71, 2.78, 2.81]}, "next_atom_beyond_those_A": 3.31, "Voronoi_volume_A3": 13.6, "from_the_nearest_Cu_site_A": 0.17, "Bader_charge_e": -0.33}, "emptiest_Cu_site_before_it_was_emptied": {"height_A": 1.67, "neighbours_A": {"Cu": [2.45, 2.45, 2.47, 2.53, 2.53, 2.59, 2.6, 2.6, 2.6, 2.61, 2.61]}, "next_atom_beyond_those_A": 3.34, "Voronoi_volume_A3": 12.5}, "nearest_atom_to_that_site_now_A": 1.33, "As_to_that_A": 3.67, "host_atoms_well_off_their_sites": 5, "over_the_lowest_form_eV": {"r²SCAN": 0.72}}], "lowest_form_over_the_lowest_state_of_As_here_eV": {"r²SCAN": 0.43, "PBEsol": 0.43, "RPBE": 0.34}, "main_hops": [{"hop": 1, "between_forms": ["F", "A"], "atoms_that_move_A": [["Cu", 2.27], ["As", 1.8]], "As_at_the_top": {"height_A": 1.14, "neighbours_A": {"Cu": [2.31, 2.37, 2.43, 2.45, 2.45, 2.58, 2.75, 2.93]}, "next_atom_beyond_those_A": 3.12, "Voronoi_volume_A3": 13.8, "Bader_charge_e": -0.34}, "top_over_its_two_ends_eV": {"r²SCAN": [0.24, 0.48]}, "top_over_the_lowest_form_eV": {"r²SCAN": 0.48}}, {"hop": 2, "between_forms": ["I", "H"], "atoms_that_move_A": [["As", 1.87]], "As_at_the_top": {"height_A": 1.69, "neighbours_A": {"Cu": [2.39, 2.42, 2.44, 2.46, 2.57, 2.57, 2.67, 2.7]}, "next_atom_beyond_those_A": 3.2, "Voronoi_volume_A3": 14.2, "Bader_charge_e": -0.37}, "top_over_its_two_ends_eV": {"r²SCAN": [0.17, 0.17]}, "top_over_the_lowest_form_eV": {"r²SCAN": 0.54}}, {"hop": 3, "between_forms": ["G", "one that isn't listed"], "atoms_that_move_A": [["As", 1.86]], "As_at_the_top": {"height_A": 1.8, "neighbours_A": {"Cu": [2.36, 2.38, 2.41, 2.42, 2.58, 2.65, 2.65, 2.7]}, "next_atom_beyond_those_A": 3.06, "Voronoi_volume_A3": 13.8, "Bader_charge_e": -0.35}, "top_over_the_lowest_form_eV": {"r²SCAN": 0.55}}, {"hop": 4, "between_forms": ["J", "G"], "atoms_that_move_A": [["Cu", 1.4], ["Cu", 1.08], ["Cu", 0.9], ["Cu", 0.83], ["Cu", 0.81]], "Cu_at_the_top": {"height_A": 1.15, "neighbours_A": {"Cu": [2.35, 2.42, 2.44, 2.46, 2.52, 2.66, 2.7, 2.8, 2.93], "As": [2.46]}, "next_atom_beyond_those_A": 3.21, "Voronoi_volume_A3": 13.1, "Bader_charge_e": 0.05}, "top_over_its_two_ends_eV": {"r²SCAN": [0.02, 0.2]}, "top_over_the_lowest_form_eV": {"r²SCAN": 0.56}}, {"hop": 5, "between_forms": ["J", "I"], "atoms_that_move_A": [["Cu", 1.43], ["Cu", 1.12], ["Cu", 0.85], ["Cu", 0.82]], "Cu_at_the_top": {"height_A": 1.13, "neighbours_A": {"Cu": [2.35, 2.42, 2.43, 2.46, 2.56, 2.65, 2.68, 2.81, 2.95], "As": [2.43]}, "next_atom_beyond_those_A": 3.26, "Voronoi_volume_A3": 13.2, "Bader_charge_e": 0.05}, "top_over_its_two_ends_eV": {"r²SCAN": [0.02, 0.19]}, "top_over_the_lowest_form_eV": {"r²SCAN": 0.56}}, {"hop": 6, "between_forms": ["K", "F"], "atoms_that_move_A": [["Cu", 1.64], ["Cu", 1.15], ["Cu", 0.97], ["As", 0.82], ["Cu", 0.81]], "As_at_the_top": {"height_A": 1.54, "neighbours_A": {"Cu": [2.54, 2.55, 2.58, 2.62, 2.63, 2.65, 2.68, 2.69, 2.69, 2.74, 2.8]}, "next_atom_beyond_those_A": 3.28, "Voronoi_volume_A3": 13.9, "Bader_charge_e": -0.32}, "top_over_its_two_ends_eV": {"r²SCAN": [0.03, 0.5]}, "top_over_the_lowest_form_eV": {"r²SCAN": 0.75}}, {"hop": 7, "between_forms": ["K", "E"], "atoms_that_move_A": [["Cu", 2.25], ["Cu", 1.8], ["Cu", 1.38], ["Cu", 0.94], ["Cu", 0.82], ["Cu", 0.82]], "Cu_at_the_top": {"height_A": 1.19, "neighbours_A": {"Cu": [2.33, 2.34, 2.38, 2.44, 2.46, 2.51, 2.63, 2.74, 2.75, 2.84]}, "next_atom_beyond_those_A": 3.07, "Voronoi_volume_A3": 12.4, "Bader_charge_e": -0.02}, "top_over_its_two_ends_eV": {"r²SCAN": [0.07, 0.58]}, "top_over_the_lowest_form_eV": {"r²SCAN": 0.78}}], "lowest_route_along_[001]": {"hops_in_a_repeat": 9, "repeat_A": {"[001]": 3.58, "[1-20]": 0.0}, "highest_hop": 5, "migration_barrier_eV": {"r²SCAN": 0.56, "PBEsol": 0.53, "RPBE": 0.48}}, "lowest_route_along_[1-20]": {"hops_in_a_repeat": 5, "repeat_A": {"[001]": 1.79, "[1-20]": 4.0}, "highest_hop": 7, "migration_barrier_eV": {"r²SCAN": 0.78, "PBEsol": 0.67, "RPBE": 0.64}}}, {"defect": "As as an interstitial, or on a site beside an interstitial Cu atom", "searched": {"PET-MAD": {"starts": 153, "forms": 48, "paths": 661}, "r²SCAN": {"forms": 12, "paths": 11, "further_tops_looked_at": 13}}, "forms": [{"form": "A", "As": {"height_A": 1.13, "neighbours_A": {"Cu": [2.29, 2.45, 2.46, 2.47, 2.47, 2.51, 2.52, 2.54, 2.71, 2.74]}, "next_atom_beyond_those_A": 3.48, "Voronoi_volume_A3": 12.3, "from_the_nearest_Cu_site_A": 0.08, "Bader_charge_e": -0.41}, "Cu_atom_farthest_off_a_site": {"height_A": 0.0, "neighbours_A": {"Cu": [2.26, 2.26, 2.34, 2.35, 2.35, 2.35, 2.36, 2.49, 2.54, 2.88, 2.91]}, "next_atom_beyond_those_A": 3.55, "Voronoi_volume_A3": 10.3, "from_the_nearest_Cu_site_A": 1.97}, "As_to_that_A": 4.75, "host_atoms_well_off_their_sites": 1, "over_the_lowest_form_eV": {"r²SCAN": 0.0}}, {"form": "B", "As": {"height_A": 1.14, "neighbours_A": {"Cu": [2.35, 2.36, 2.38, 2.42, 2.45, 2.47, 2.53, 2.61, 2.85, 2.87, 3.02]}, "next_atom_beyond_those_A": 3.42, "Voronoi_volume_A3": 12.2, "from_the_nearest_Cu_site_A": 0.25, "Bader_charge_e": -0.37}, "Cu_atom_farthest_off_a_site": {"height_A": 0.04, "neighbours_A": {"Cu": [2.28, 2.28, 2.35, 2.36, 2.37, 2.41, 2.57, 2.63, 2.82, 2.94], "As": [2.36]}, "next_atom_beyond_those_A": 3.58, "Voronoi_volume_A3": 10.7, "from_the_nearest_Cu_site_A": 1.95}, "As_to_that_A": 2.36, "host_atoms_well_off_their_sites": 1, "over_the_lowest_form_eV": {"r²SCAN": 0.19}}, {"form": "C", "As": {"height_A": 0.0, "neighbours_A": {"Cu": [2.27, 2.28, 2.37, 2.37, 2.37, 2.37, 2.43, 2.62, 2.63]}, "next_atom_beyond_those_A": 3.0, "Voronoi_volume_A3": 10.9, "from_the_nearest_Cu_site_A": 1.95, "Bader_charge_e": -0.4}, "over_the_lowest_form_eV": {"r²SCAN": 0.28}}, {"form": "D", "As": {"height_A": 0.0, "neighbours_A": {"Cu": [2.61, 2.62, 2.62, 2.62, 2.65, 2.65, 2.66, 2.66, 2.67, 2.68, 2.81, 2.81]}, "next_atom_beyond_those_A": 3.53, "Voronoi_volume_A3": 13.8, "from_the_nearest_Cu_site_A": 0.17, "Bader_charge_e": -0.36}, "Cu_atom_farthest_off_a_site": {"height_A": 0.0, "neighbours_A": {"Cu": [2.26, 2.26, 2.35, 2.35, 2.35, 2.35, 2.39, 2.55, 2.55, 2.9, 2.91]}, "next_atom_beyond_those_A": 3.51, "Voronoi_volume_A3": 10.4, "from_the_nearest_Cu_site_A": 1.97}, "As_to_that_A": 4.26, "host_atoms_well_off_their_sites": 1, "over_the_lowest_form_eV": {"r²SCAN": 0.29}}, {"form": "E", "As": {"height_A": 0.0, "neighbours_A": {"Cu": [2.63, 2.64, 2.65, 2.65, 2.65, 2.65, 2.65, 2.65, 2.68, 2.68, 2.79, 2.79]}, "next_atom_beyond_those_A": 3.59, "Voronoi_volume_A3": 14.0, "from_the_nearest_Cu_site_A": 0.12, "Bader_charge_e": -0.35}, "Cu_atom_farthest_off_a_site": {"height_A": 0.0, "neighbours_A": {"Cu": [2.26, 2.26, 2.34, 2.34, 2.34, 2.35, 2.37, 2.54, 2.54, 2.88, 2.89]}, "next_atom_beyond_those_A": 3.57, "Voronoi_volume_A3": 10.3, "from_the_nearest_Cu_site_A": 1.98}, "As_to_that_A": 5.64, "host_atoms_well_off_their_sites": 1, "over_the_lowest_form_eV": {"r²SCAN": 0.3}}, {"form": "F", "As": {"height_A": 0.0, "neighbours_A": {"Cu": [2.56, 2.58, 2.58, 2.61, 2.62, 2.67, 2.67, 2.75, 2.76, 2.8, 2.81, 2.97, 2.97]}, "next_atom_beyond_those_A": 3.52, "Voronoi_volume_A3": 14.1, "from_the_nearest_Cu_site_A": 0.07, "Bader_charge_e": -0.31}, "Cu_atom_farthest_off_a_site": {"height_A": 0.0, "neighbours_A": {"Cu": [2.27, 2.27, 2.37, 2.37, 2.37, 2.37, 2.43, 2.52], "As": [2.56]}, "next_atom_beyond_those_A": 2.98, "Voronoi_volume_A3": 10.7, "from_the_nearest_Cu_site_A": 1.91}, "As_to_that_A": 2.56, "host_atoms_well_off_their_sites": 1, "over_the_lowest_form_eV": {"r²SCAN": 0.44}}], "lowest_form_over_the_lowest_state_of_As_here_eV": {"r²SCAN": 0.31, "PBEsol": 0.32, "RPBE": 0.28}, "main_hops": [{"hop": 1, "between_forms": ["one that isn't listed", "one that isn't listed"], "atoms_that_move_A": [["Cu", 1.98], ["Cu", 1.95]], "Cu_at_the_top": {"height_A": 0.47, "neighbours_A": {"Cu": [2.28, 2.42, 2.45, 2.49, 2.53, 2.58, 2.66], "As": [2.35]}, "next_atom_beyond_those_A": 2.95, "Voronoi_volume_A3": 12.7, "Bader_charge_e": 0.03}, "top_over_the_lowest_form_eV": {"r²SCAN": 0.61}}, {"hop": 2, "between_forms": ["one that isn't listed", "C"], "atoms_that_move_A": [["Cu", 2.1], ["As", 2.06]], "As_at_the_top": {"height_A": 0.25, "neighbours_A": {"Cu": [2.27, 2.32, 2.39, 2.41, 2.46, 2.51, 2.56, 2.61, 2.62]}, "next_atom_beyond_those_A": 3.0, "Voronoi_volume_A3": 11.9, "Bader_charge_e": -0.37}, "top_over_the_lowest_form_eV": {"r²SCAN": 0.65}}, {"hop": 3, "between_forms": ["B", "C"], "atoms_that_move_A": [["Cu", 2.09], ["As", 2.07]], "As_at_the_top": {"height_A": 0.25, "neighbours_A": {"Cu": [2.27, 2.32, 2.38, 2.4, 2.46, 2.5, 2.56, 2.6, 2.61]}, "next_atom_beyond_those_A": 2.95, "Voronoi_volume_A3": 11.8, "Bader_charge_e": -0.38}, "top_over_its_two_ends_eV": {"r²SCAN": [0.46, 0.38]}, "top_over_the_lowest_form_eV": {"r²SCAN": 0.65}}, {"hop": 4, "between_forms": ["C", "F"], "atoms_that_move_A": [["Cu", 2.33], ["As", 2.14]], "As_at_the_top": {"height_A": 0.01, "neighbours_A": {"Cu": [2.32, 2.32, 2.34, 2.38, 2.39, 2.53, 2.54, 2.66, 2.68]}, "next_atom_beyond_those_A": 3.22, "Voronoi_volume_A3": 12.3, "Bader_charge_e": -0.35}, "top_over_its_two_ends_eV": {"r²SCAN": [0.7, 0.54]}, "top_over_the_lowest_form_eV": {"r²SCAN": 0.98}}, {"hop": 5, "between_forms": ["E", "D"], "atoms_that_move_A": [["Cu", 2.38], ["Cu", 2.19]], "Cu_at_the_top": {"height_A": 0.0, "neighbours_A": {"Cu": [2.24, 2.24, 2.32, 2.4, 2.4, 2.54, 2.65, 2.65]}, "next_atom_beyond_those_A": 3.07, "Voronoi_volume_A3": 12.4, "Bader_charge_e": 0.0}, "top_over_its_two_ends_eV": {"r²SCAN": [0.71, 0.71]}, "top_over_the_lowest_form_eV": {"r²SCAN": 1.0}}], "lowest_route_along_[001]": {"hops_in_a_repeat": 5, "repeat_A": {"[001]": 3.58, "[1-20]": 0.0}, "highest_hop": 3, "migration_barrier_eV": {"r²SCAN": 0.65, "PBEsol": 0.62, "RPBE": 0.54}}, "lowest_route_along_[1-20]": {"hops_in_a_repeat": 6, "repeat_A": {"[001]": 1.79, "[1-20]": 4.0}, "highest_hop": 5, "migration_barrier_eV": {"r²SCAN": 1.0, "PBEsol": 1.01, "RPBE": 0.88}}}], "result": {"in the perfect crystal": {"carried_in_r²SCAN_by": "As in place of Cu, with one Cu vacancy", "activation_energy_eV": {"r²SCAN": 1.64, "PBEsol": 1.78, "RPBE": 1.43}}, "along [001]": {"carried_in_r²SCAN_by": "As as an interstitial, or on a site beside an interstitial Cu atom", "activation_energy_eV": {"r²SCAN": 0.97, "PBEsol": 0.94, "RPBE": 0.82}}, "along [1-20]": {"carried_in_r²SCAN_by": "As in place of Cu, with one Cu vacancy", "activation_energy_eV": {"r²SCAN": 1.21, "PBEsol": 1.1, "RPBE": 0.98}}, "segregation_energy_eV_negative_if_bound": {"r²SCAN": -0.7, "PBEsol": -0.65, "RPBE": -0.57}, "easiest_top_over_the_lowest_state_in_the_perfect_crystal_eV": {"r²SCAN": 0.26, "PBEsol": 0.29, "RPBE": 0.25}, "easiest_direction_less_the_perfect_crystal_eV": {"r²SCAN": -0.67, "PBEsol": -0.84, "RPBE": -0.61}, "agreement": "The methods agree on the sign. In r²SCAN, PBEsol and RPBE the activation energy is lower along the boundary. They span 0.23 eV, or 27% of the largest.", "with_the_segregation_energy_counted": {"about": "That difference plus the segregation energy is the change in the activation energy of the flux of As, while it's dilute and in equilibrium with the perfect crystal. A strongly bound one soon fills its sites, and then gains less.", "easiest_direction_less_the_perfect_crystal_eV": {"r²SCAN": -1.37, "PBEsol": -1.48, "RPBE": -1.18}, "agreement": "The methods agree on the sign. In r²SCAN, PBEsol and RPBE that flux has a lower activation energy along the boundary. They span 0.30 eV, or 20% of the largest."}, "log10_rates": {"about": "The common logarithm of (kT/h) exp(−E/kT), per second, with that activation energy as E. The prefactor is assumed, and entropies and correlation are left out, so it may be off by a few powers of ten.", "at_100_C": {"easiest direction": {"r²SCAN": -0.2, "PBEsol": 0.2, "RPBE": 1.8, "spread": 2.0}, "perfect crystal": {"r²SCAN": -9.3, "PBEsol": -11.2, "RPBE": -6.4, "spread": 4.8}}, "at_400_C": {"easiest direction": {"r²SCAN": 5.9, "PBEsol": 6.1, "RPBE": 7.0, "spread": 1.1}, "perfect crystal": {"r²SCAN": 0.9, "PBEsol": -0.2, "RPBE": 2.4, "spread": 2.6}}}}, "structures": {"of": "As as an interstitial, or on a site beside an interstitial Cu atom, at the boundary, relaxed in r²SCAN", "cell_A": [[10.727, 0.0, 0.0], [3.5757, 7.9954, 0.0], [0.0, 0.0, 24.6857]], "boundary_at_z_A": 12.34, "symbols": "Cu Cu Cu Cu Cu Cu Cu Cu Cu Cu Cu Cu Cu Cu Cu Cu Cu Cu Cu Cu Cu Cu Cu Cu Cu Cu Cu Cu Cu Cu Cu Cu Cu Cu Cu Cu Cu Cu Cu Cu Cu Cu Cu Cu Cu Cu Cu Cu Cu Cu Cu Cu Cu Cu Cu Cu Cu Cu Cu Cu Cu Cu Cu Cu Cu Cu Cu Cu Cu Cu Cu Cu Cu Cu Cu Cu Cu Cu Cu Cu Cu Cu Cu Cu Cu Cu Cu Cu Cu Cu Cu Cu Cu Cu Cu Cu Cu Cu Cu Cu Cu Cu Cu Cu Cu Cu Cu Cu Cu Cu Cu Cu Cu Cu Cu Cu Cu Cu Cu Cu Cu Cu Cu Cu Cu Cu Cu Cu Cu Cu Cu Cu Cu Cu Cu Cu Cu Cu Cu Cu Cu Cu Cu Cu Cu Cu Cu Cu Cu Cu Cu Cu Cu Cu Cu Cu Cu Cu Cu Cu Cu Cu Cu Cu Cu Cu Cu Cu Cu Cu Cu Cu Cu Cu Cu Cu Cu Cu Cu Cu As", "lowest_form_A": [[-0.89, 3.9, 0.0], [0.89, 2.36, 1.13], [2.68, 0.77, 1.67], [2.68, 0.77, 23.01], [0.89, 2.36, 23.55], [2.68, 3.9, 0.0], [4.47, 2.36, 1.13], [6.26, 0.77, 1.67], [6.26, 0.77, 23.01], [4.47, 2.36, 23.55], [0.89, 7.9, 0.0], [2.68, 6.36, 1.13], [4.47, 4.77, 1.67], [4.47, 4.77, 23.01], [2.68, 6.36, 23.55], [6.26, 3.9, 0.0], [8.04, 2.36, 1.13], [9.83, 0.77, 1.67], [9.83, 0.77, 23.01], [8.04, 2.36, 23.55], [4.47, 7.9, 0.0], [6.26, 6.36, 1.13], [8.04, 4.77, 1.67], [8.04, 4.77, 23.01], [6.26, 6.36, 23.55], [8.04, 7.9, 0.0], [9.83, 6.36, 1.13], [11.62, 4.77, 1.67], [11.62, 4.77, 23.01], [9.83, 6.36, 23.55], [-0.89, 3.21, 2.55], [0.89, 1.56, 3.39], [0.9, 3.98, 4.15], [-0.89, 2.38, 4.94], [0.9, 0.78, 5.75], [0.9, 3.18, 6.54], [2.68, 1.58, 7.34], [0.91, -0.03, 8.12], [0.9, 2.42, 8.91], [2.7, 0.77, 9.74], [-0.96, 3.16, 10.63], [2.77, -0.05, 12.38], [0.9, 1.54, 13.5], [-0.94, 3.13, 14.08], [2.69, 0.74, 14.96], [0.9, 2.39, 15.76], [0.91, -0.04, 16.55], [2.68, 1.57, 17.35], [0.9, 3.17, 18.14], [0.9, 0.77, 18.93], [-0.88, 2.38, 19.74], [0.9, 3.97, 20.54], [0.9, 1.56, 21.3], [-0.89, 3.2, 22.14], [2.68, 3.21, 2.55], [4.47, 1.56, 3.39], [4.46, 3.98, 4.14], [2.68, 2.38, 4.94], [4.46, 0.77, 5.74], [4.46, 3.17, 6.52], [6.24, 1.57, 7.31], [4.44, -0.03, 8.13], [4.47, 2.38, 8.91], [6.22, 0.76, 9.7], [2.73, 3.18, 10.64], [4.52, 1.58, 11.22], [6.23, -0.02, 12.36], [4.48, 1.56, 13.49], [2.72, 3.15, 14.07], [6.23, 0.75, 14.98], [4.47, 2.36, 15.79], [4.46, -0.05, 16.56], [6.25, 1.56, 17.37], [4.46, 3.16, 18.16], [4.46, 0.77, 18.94], [2.68, 2.38, 19.74], [4.46, 3.98, 20.55], [4.47, 1.56, 21.3], [2.68, 3.2, 22.14], [0.89, 7.2, 2.56], [2.68, 5.56, 3.4], [2.68, 7.98, 4.14], [0.89, 6.38, 4.96], [2.68, 4.78, 5.77], [2.69, 7.17, 6.52], [4.48, 5.56, 7.33], [2.68, 3.98, 8.17], [2.72, 6.38, 8.89], [4.52, 4.73, 9.73], [0.88, 7.25, 10.35], [2.82, 5.56, 11.17], [4.53, 3.98, 12.35], [2.81, 5.53, 13.51], [0.89, 7.22, 14.34], [4.52, 4.71, 14.97], [2.72, 6.36, 15.8], [2.68, 3.96, 16.52], [4.48, 5.55, 17.35], [2.7, 7.16, 18.16], [2.68, 4.76, 18.92], [0.9, 6.37, 19.73], [2.68, 7.97, 20.55], [2.68, 5.56, 21.29], [0.9, 7.2, 22.13], [6.26, 3.21, 2.55], [8.05, 1.57, 3.38], [8.05, 3.98, 4.14], [6.25, 2.38, 4.94], [8.05, 0.78, 5.73], [8.05, 3.17, 6.53], [9.85, 1.58, 7.33], [8.05, -0.01, 8.06], [8.03, 2.36, 8.91], [9.84, 0.76, 9.72], [6.26, 3.17, 10.62], [7.99, 1.54, 11.21], [8.03, -1.82, 12.34], [8.03, 1.54, 13.5], [6.26, 3.14, 14.06], [9.85, 0.74, 14.98], [8.04, 2.34, 15.78], [8.04, -0.03, 16.63], [9.85, 1.57, 17.36], [8.05, 3.16, 18.16], [8.05, 0.77, 18.96], [6.25, 2.38, 19.75], [8.05, 3.97, 20.55], [8.05, 1.56, 21.3], [6.26, 3.2, 22.14], [4.47, 7.2, 2.55], [6.26, 5.56, 3.39], [6.26, 7.98, 4.13], [4.47, 6.38, 4.94], [6.26, 4.77, 5.75], [6.26, 7.17, 6.52], [8.03, 5.56, 7.32], [6.26, 3.95, 8.12], [6.26, 6.38, 8.9], [8.0, 4.72, 9.7], [4.52, 7.16, 10.61], [6.29, 5.58, 11.21], [7.99, 3.94, 12.35], [6.27, 5.56, 13.49], [4.51, 7.16, 14.1], [8.0, 4.7, 14.98], [6.26, 6.36, 15.79], [6.26, 3.93, 16.56], [8.04, 5.54, 17.36], [6.26, 7.16, 18.17], [6.26, 4.76, 18.94], [4.47, 6.37, 19.74], [6.26, 7.97, 20.55], [6.26, 5.55, 21.3], [4.47, 7.2, 22.14], [8.04, 7.2, 2.55], [9.84, 5.56, 3.4], [9.83, 7.98, 4.13], [8.04, 6.38, 4.94], [9.84, 4.77, 5.77], [9.82, 7.17, 6.52], [11.62, 5.57, 7.37], [9.83, 3.97, 8.17], [9.79, 6.37, 8.89], [11.61, 4.78, 9.82], [8.02, 7.2, 10.59], [9.67, 5.54, 11.17], [11.61, 3.82, 12.38], [9.68, 5.51, 13.52], [8.02, 7.17, 14.1], [11.62, 4.74, 14.87], [9.79, 6.36, 15.8], [9.83, 3.95, 16.52], [11.62, 5.55, 17.31], [9.82, 7.16, 18.17], [9.84, 4.76, 18.92], [8.04, 6.37, 19.75], [9.83, 7.97, 20.55], [9.84, 5.56, 21.29], [8.04, 7.2, 22.14], [-0.95, -0.05, 12.39], [0.89, 1.56, 11.21]], "top_of_the_easiest_route_A": [[-0.89, 3.9, 0.0], [0.89, 2.36, 1.13], [2.68, 0.77, 1.67], [2.68, 0.77, 23.01], [0.89, 2.36, 23.55], [2.68, 3.9, 0.0], [4.47, 2.36, 1.13], [6.26, 0.77, 1.67], [6.26, 0.77, 23.01], [4.47, 2.36, 23.55], [0.89, 7.9, 0.0], [2.68, 6.36, 1.13], [4.47, 4.77, 1.67], [4.47, 4.77, 23.01], [2.68, 6.36, 23.55], [6.26, 3.9, 0.0], [8.04, 2.36, 1.13], [9.83, 0.77, 1.67], [9.83, 0.77, 23.01], [8.04, 2.36, 23.55], [4.47, 7.9, 0.0], [6.26, 6.36, 1.13], [8.04, 4.77, 1.67], [8.04, 4.77, 23.01], [6.26, 6.36, 23.55], [8.04, 7.9, 0.0], [9.83, 6.36, 1.13], [11.62, 4.77, 1.67], [11.62, 4.77, 23.01], [9.83, 6.36, 23.55], [-0.89, 3.22, 2.56], [0.89, 1.59, 3.4], [0.89, 4.02, 4.14], [-0.89, 2.43, 4.97], [0.89, 0.84, 5.77], [0.9, 3.24, 6.55], [2.68, 1.66, 7.35], [0.9, 0.08, 8.18], [0.93, 2.49, 9.01], [2.7, 0.86, 9.7], [-0.95, 3.45, 10.39], [1.93, 1.83, 11.77], [2.77, -0.26, 12.53], [0.89, 1.21, 13.73], [-0.89, 3.06, 14.23], [2.73, 0.57, 15.03], [0.9, 2.26, 15.87], [0.9, -0.16, 16.54], [2.7, 1.46, 17.38], [0.9, 3.08, 18.2], [0.89, 0.69, 18.93], [-0.9, 2.32, 19.75], [0.9, 3.93, 20.56], [0.89, 1.53, 21.3], [-0.9, 3.18, 22.14], [2.68, 3.22, 2.55], [4.47, 1.59, 3.4], [4.47, 4.02, 4.13], [2.68, 2.43, 4.95], [4.47, 0.84, 5.77], [4.48, 3.25, 6.51], [6.26, 1.64, 7.35], [4.48, 0.05, 8.15], [4.5, 2.48, 8.88], [6.22, 0.8, 9.77], [2.82, 3.43, 10.42], [4.42, 1.68, 11.2], [6.22, 0.05, 12.36], [4.4, 1.45, 13.49], [2.6, 3.01, 14.05], [6.24, 0.63, 14.93], [4.47, 2.24, 15.78], [4.5, -0.17, 16.57], [6.24, 1.46, 17.37], [4.47, 3.08, 18.16], [4.47, 0.69, 18.95], [2.68, 2.32, 19.76], [4.47, 3.93, 20.55], [4.47, 1.52, 21.3], [2.68, 3.18, 22.14], [0.89, 7.22, 2.55], [2.68, 5.59, 3.38], [2.68, 8.02, 4.15], [0.9, 6.44, 4.94], [2.68, 4.84, 5.74], [2.69, 7.25, 6.55], [4.48, 5.67, 7.32], [2.7, 4.1, 8.09], [2.72, 6.52, 8.95], [4.53, 4.93, 9.69], [0.91, 7.26, 10.67], [2.76, 5.68, 11.21], [4.44, 3.99, 12.36], [2.64, 5.41, 13.51], [0.83, 7.01, 14.1], [4.46, 4.54, 14.93], [2.66, 6.22, 15.8], [2.68, 3.84, 16.55], [4.47, 5.45, 17.34], [2.68, 7.08, 18.15], [2.69, 4.69, 18.94], [0.9, 6.31, 19.75], [2.68, 7.93, 20.54], [2.69, 5.53, 21.3], [0.9, 7.18, 22.14], [6.26, 3.22, 2.55], [8.05, 1.59, 3.4], [8.05, 4.02, 4.14], [6.26, 2.43, 4.95], [8.06, 0.83, 5.79], [8.05, 3.24, 6.53], [9.85, 1.65, 7.41], [8.06, 0.06, 8.21], [8.01, 2.48, 8.9], [9.87, 0.87, 9.83], [6.21, 3.27, 10.6], [7.92, 1.68, 11.19], [9.8, -0.29, 12.52], [8.07, 1.43, 13.51], [6.26, 3.0, 14.0], [9.76, 0.56, 15.06], [8.01, 2.24, 15.81], [7.99, -0.17, 16.57], [9.81, 1.46, 17.38], [8.02, 3.08, 18.18], [8.03, 0.69, 18.94], [6.25, 2.31, 19.76], [8.04, 3.93, 20.56], [8.04, 1.52, 21.3], [6.26, 3.18, 22.14], [4.47, 7.22, 2.55], [6.26, 5.59, 3.39], [6.26, 8.02, 4.14], [4.47, 6.44, 4.94], [6.26, 4.84, 5.74], [6.25, 7.26, 6.54], [8.04, 5.66, 7.33], [6.26, 4.06, 8.12], [6.26, 6.5, 8.92], [7.98, 4.89, 9.72], [4.54, 7.36, 10.71], [6.23, 5.63, 11.24], [8.04, 4.04, 12.32], [6.29, 5.39, 13.52], [4.48, 6.88, 14.15], [8.04, 4.59, 14.97], [6.27, 6.22, 15.8], [6.24, 3.83, 16.54], [8.04, 5.45, 17.37], [6.26, 7.08, 18.16], [6.24, 4.69, 18.93], [4.47, 6.32, 19.73], [6.25, 7.93, 20.55], [6.25, 5.53, 21.3], [4.47, 7.18, 22.13], [8.05, 7.22, 2.55], [9.84, 5.6, 3.39], [9.84, 8.02, 4.15], [8.05, 6.44, 4.95], [9.84, 4.84, 5.74], [9.85, 7.24, 6.54], [11.64, 5.67, 7.34], [9.84, 4.08, 8.09], [9.82, 6.46, 8.92], [11.65, 4.91, 9.72], [7.99, 7.27, 10.64], [9.79, 5.75, 11.22], [11.64, 4.17, 12.24], [9.82, 5.44, 13.5], [8.09, 7.01, 14.11], [11.61, 4.61, 14.98], [9.82, 6.23, 15.8], [9.82, 3.84, 16.6], [11.62, 5.45, 17.37], [9.82, 7.06, 18.18], [9.83, 4.69, 18.95], [8.03, 6.31, 19.75], [9.83, 7.92, 20.56], [9.83, 5.52, 21.3], [8.04, 7.18, 22.14], [-0.55, 2.02, 12.1]]}, "notes_on_the_results": {"doubts": ["For As in place of Cu, with one Cu vacancy, at the boundary: its highest hop along [1-20] moves 6 atoms at once, by 8.0 Å in all, in a cell only 8.8 Å wide, so its barrier may depend on that width."]}, "run_times": ["search for forms and paths on the learned potential PET-MAD, 20 runs (107 to 181 atoms): 2 to 4,017 s each on 8 vCPUs (AMD EPYC).", "search for forms and paths on the learned potential PET-MAD, 2 runs (179 to 181 atoms): 2,370 to 8,248 s each on 16 vCPUs (AMD EPYC, Intel Xeon).", "r²SCAN relaxations of forms, paths and saddles in the DFT code, 71 runs (179 to 181 atoms): 162 to 1,383 s each on 16 vCPUs (AMD EPYC, Intel Xeon).", "r²SCAN single point, with a search for lower electronic states, in the DFT code, 34 runs (107 to 181 atoms): 34 to 75 s each on one H200.", "PBEsol stresses of the perfect crystal, for its lattice, in the DFT code (1 atoms): 4 s on 16 vCPUs (AMD EPYC).", "PBEsol single point, with a search for lower electronic states, in the DFT code, 12 runs (179 to 181 atoms): 27 to 40 s each on one H200.", "RPBE stresses of the perfect crystal, for its lattice, in the DFT code (1 atoms): 5 s on 16 vCPUs (AMD EPYC).", "RPBE single point, with a search for lower electronic states, in the DFT code, 12 runs (179 to 181 atoms): 30 to 38 s each on one H200.", "r²SCAN single point, with a search for lower electronic states, in the DFT code, 2 runs (108 to 180 atoms): 371 to 819 s each on 16 vCPUs (AMD EPYC).", "PBEsol single point, with a search for lower electronic states, in the DFT code (180 atoms): 609 s on 16 vCPUs (AMD EPYC).", "RPBE single point, with a search for lower electronic states, in the DFT code (180 atoms): 500 s on 16 vCPUs (AMD EPYC).", "r²SCAN relaxations of forms, paths and saddles in the DFT code, 4 runs (107 to 108 atoms): 166 to 436 s each on 8 vCPUs (AMD EPYC, Intel Xeon).", "PBEsol single point, with a search for lower electronic states, in the DFT code, 4 runs (107 to 108 atoms): 311 to 528 s each on 8 vCPUs (AMD EPYC).", "RPBE single point, with a search for lower electronic states, in the DFT code, 4 runs (107 to 108 atoms): 339 to 693 s each on 8 vCPUs (AMD EPYC)."]}